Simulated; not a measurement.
{"material": "amorphous Si₅₉Al₄₁ oxynitride with 17% N", "family": "silicate, aluminate and oxynitride glasses", "design": {"Al": 41, "Mg": 0, "Sr": 0, "La": 0, "Y": 0, "Sc": 0, "Ta": 0, "Ti": 0, "nitrogen": 17}, "nominal_atomic_percent": {"Si": 22.23, "Al": 15.45, "O": 51.73, "N": 10.6}, "method": "One small cell of this glass, which a learned potential quenched from the melt. r²SCAN in the DFT code relaxed the atoms without spin, in a cell whose volume the potential had set, and HSE06 was run on the result. A gap lies between a cell's highest filled and lowest empty levels at Γ, so tail and defect states count. The formation energy is from the elements' crystals and O₂ and N₂ molecules, with no correction. The quench is many orders of magnitude faster than any real melt's, and the glass has no hydrogen or pores, so a deposited film may be denser or lighter. This composition may crystallise, unmix or lose nitrogen when it is really melted.", "check_against_measurements": "None of these values has been checked against measurements.", "atoms_in_the_cell": {"Al": 12, "N": 8, "O": 40, "Si": 17}, "shows_crystalline_order": false, "formation_energy_ev_per_atom": -2.62, "r2scan_gap_ev": 3.813, "hse06_gap_ev": 4.786, "relaxation": {"converged": true, "steps": 6, "energy_change_ev": -0.101, "largest_force_left_ev_per_angstrom": 0.019}, "structure_from_the_learned_potential": {"cubic_cell_side_angstrom": 9.945, "positions_angstrom": {"Al": [[3.931, 2.425, 7.469], [5.606, 4.826, 6.48], [0.879, 1.472, 0.934], [5.846, 7.197, 8.78], [2.955, 6.287, 1.68], [8.354, 4.651, 9.049], [1.022, 9.337, 8.716], [5.241, 5.173, 3.506], [5.343, 9.75, 8.805], [1.102, 7.265, 3.366], [3.536, 9.195, 6.922], [0.577, 4.476, 1.394]], "N": [[2.698, 6.015, 9.879], [6.852, 8.784, 8.658], [8.315, 3.146, 7.903], [9.237, 3.665, 2.351], [6.725, 2.155, 2.15], [1.898, 5.902, 7.577], [9.641, 0.951, 2.261], [3.175, 2.314, 5.821]], "O": [[8.204, 2.347, 4.341], [7.618, 8.883, 1.538], [7.379, 4.203, 0.446], [1.695, 0.225, 0.124], [5.325, 0.096, 0.726], [4.763, 6.621, 4.218], [3.937, 4.835, 2.221], [6.354, 1.7, 9.231], [6.853, 5.895, 5.964], [7.22, 0.859, 6.939], [0.437, 7.752, 9.169], [1.36, 4.342, 5.47], [4.928, 4.114, 4.921], [6.767, 4.804, 2.904], [0.899, 2.185, 4.268], [1.882, 3.15, 1.429], [1.224, 6.869, 5.014], [1.89, 9.315, 7.265], [9.732, 8.272, 2.989], [0.778, 2.215, 6.963], [3.318, 3.703, 8.424], [2.868, 7.694, 2.87], [9.408, 5.778, 6.669], [8.327, 8.186, 6.611], [3.877, 8.905, 5.218], [9.333, 0.336, 8.163], [0.052, 5.201, 9.711], [5.635, 1.57, 4.646], [7.497, 6.127, 8.377], [4.451, 8.278, 8.178], [4.425, 2.615, 0.734], [0.187, 2.419, 9.596], [5.681, 3.144, 7.188], [5.254, 8.788, 2.895], [7.647, 9.916, 3.78], [3.684, 2.473, 3.202], [1.289, 5.867, 2.241], [5.532, 7.339, 0.629], [4.316, 0.764, 7.759], [4.832, 5.713, 7.884]], "Si": [[8.024, 6.582, 6.829], [3.46, 3.267, 1.84], [9.523, 2.292, 3.341], [4.191, 8.071, 3.9], [8.745, 9.47, 2.612], [1.548, 2.743, 5.636], [9.637, 2.077, 8.124], [3.28, 5.305, 8.418], [7.567, 3.774, 1.977], [6.977, 1.447, 3.756], [1.017, 5.767, 6.136], [5.778, 1.726, 0.828], [6.015, 8.637, 1.472], [7.919, 9.439, 7.608], [6.93, 2.241, 7.77], [4.344, 2.545, 4.667], [1.176, 6.349, 9.088]]}}, "structure_relaxed_by_dft": {"cubic_cell_side_angstrom": 9.945, "positions_angstrom": {"Al": [[3.919, 2.411, 7.475], [5.629, 4.841, 6.468], [0.848, 1.42, 0.928], [5.851, 7.218, 8.79], [2.946, 6.297, 1.676], [8.362, 4.664, 9.035], [1.006, 9.304, 8.708], [5.26, 5.194, 3.497], [5.319, 9.748, 8.798], [1.09, 7.261, 3.372], [3.492, 9.16, 6.922], [0.586, 4.47, 1.378]], "N": [[2.709, 6.016, 9.874], [6.855, 8.809, 8.687], [8.324, 3.142, 7.904], [9.246, 3.669, 2.347], [6.762, 2.144, 2.139], [1.912, 5.933, 7.576], [9.627, 0.941, 2.285], [3.184, 2.32, 5.815]], "O": [[8.206, 2.354, 4.339], [7.613, 8.894, 1.541], [7.383, 4.2, 0.424], [1.668, 0.181, 0.122], [5.314, 0.103, 0.724], [4.776, 6.634, 4.226], [3.927, 4.853, 2.234], [6.342, 1.701, 9.213], [6.883, 5.9, 5.941], [7.212, 0.86, 6.933], [0.421, 7.728, 9.191], [1.381, 4.351, 5.486], [4.939, 4.132, 4.912], [6.769, 4.795, 2.884], [0.899, 2.194, 4.285], [1.897, 3.152, 1.427], [1.241, 6.88, 5.022], [1.848, 9.26, 7.248], [9.703, 8.245, 3.002], [0.81, 2.231, 6.99], [3.281, 3.696, 8.4], [2.866, 7.69, 2.869], [9.424, 5.78, 6.686], [8.335, 8.191, 6.626], [3.856, 8.904, 5.213], [9.33, 0.341, 8.171], [0.065, 5.184, 9.694], [5.647, 1.584, 4.645], [7.499, 6.14, 8.366], [4.438, 8.271, 8.184], [4.444, 2.628, 0.74], [0.175, 2.414, 9.615], [5.673, 3.142, 7.171], [5.252, 8.791, 2.891], [7.634, 9.903, 3.802], [3.709, 2.483, 3.198], [1.28, 5.875, 2.225], [5.528, 7.342, 0.646], [4.264, 0.748, 7.771], [4.828, 5.706, 7.864]], "Si": [[8.042, 6.589, 6.827], [3.465, 3.286, 1.842], [9.529, 2.298, 3.344], [4.187, 8.08, 3.898], [8.733, 9.457, 2.636], [1.553, 2.755, 5.647], [9.644, 2.071, 8.135], [3.282, 5.303, 8.411], [7.579, 3.766, 1.961], [6.994, 1.442, 3.756], [1.031, 5.781, 6.142], [5.796, 1.724, 0.823], [6.019, 8.648, 1.47], [7.915, 9.445, 7.616], [6.934, 2.247, 7.752], [4.354, 2.557, 4.668], [1.184, 6.347, 9.087]]}}, "run_times": ["a learned potential's quench at 7 K/ps in LAMMPS, 4 melts to a run, 4 runs (398 to 401 atoms): 3,832 to 6,071 s each on 4 vCPUs (AMD EPYC).", "a learned potential's quench of 6 small cells in LAMMPS (77 atoms): 276 s on 4 vCPUs (AMD EPYC).", "r²SCAN relaxation, 6 runs (77 to 82 atoms): 18 to 38 s each on 16 vCPUs (AMD EPYC).", "r²SCAN single point, 6 runs (77 to 82 atoms): 6 to 13 s each on 16 vCPUs (AMD EPYC, Intel Xeon).", "HSE06 single point, 6 runs (77 to 82 atoms): 19 to 54 s each on 16 vCPUs (AMD EPYC, Intel Xeon)."]}